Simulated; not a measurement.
{"formula": "CaGa2(SeO3)4", "space_group": "P-1", "property": "Bader charges", "method": {"name": "r²SCAN, with Bader's analysis of the density", "program": "our DFT code", "known_error": "In our tests on over 100 crystals, our DFT code's and VASP's mean charges of an element differed by 0.01 e in the median, and by about 0.3 e at most, in perchlorates, where our DFT code's match a calculation with all the electrons."}, "notes": ["Sites are numbered by element in the order of the structure's list, and are given only where an element's atoms differ by 0.05 e or more.", "A Bader charge is not an oxidation state: in a salt it's usually smaller, and in an alloy it also counts how the atoms share the space.", "Our own script averages the atoms' charges, and gives any maximum of the density on a bond between two like atoms of a non-metal or metalloid to those atoms.", "The remaining notes are on the crystal's structure and ground state.", "The gap in r²SCAN is typically 20 to 30% too narrow, by our tests."], "values": {"mean_charges_e": {"Ca": 1.7, "Ga": 2.05, "Se": 2.09, "O": -1.18}, "charges_of_unlike_sites_e": {"O1": -1.19, "O2": -1.18, "O3": -1.19, "O4": -1.18, "O5": -1.19, "O6": -1.19, "O7": -1.14, "O8": -1.18, "O9": -1.17, "O10": -1.15, "O11": -1.19, "O12": -1.19}, "mean_basin_volumes_Å3": {"Ca": 12.8, "Ga": 7.0, "Se": 14.1, "O": 14.0}}, "structure": {"cell": {"a": 5.108, "b": 6.839, "c": 14.503, "alpha": 85.51, "beta": 88.85, "gamma": 83.54}, "sites": [["Ca", "2i", 0.0748, 0.001, 0.2497], ["Ga", "1a", 0, 0, 0], ["Ga", "1b", 0, 0, 0.5], ["Ga", "2i", 0.4615, 0.4969, 0.2506], ["Se", "2i", 0.0379, 0.4459, 0.8798], ["Se", "2i", 0.0408, 0.5534, 0.6195], ["Se", "2i", 0.4593, 0.1897, 0.5898], ["Se", "2i", 0.4815, 0.1905, 0.0883], ["O", "2i", 0.0055, 0.2823, 0.972], ["O", "2i", 0.0783, 0.7132, 0.5264], ["O", "2i", 0.1041, 0.6597, 0.2084], ["O", "2i", 0.1825, 0.6582, 0.7082], ["O", "2i", 0.1968, 0.0573, 0.6106], ["O", "2i", 0.2145, 0.9339, 0.887], ["O", "2i", 0.2892, 0.4016, 0.3609], ["O", "2i", 0.2937, 0.0005, 0.4125], ["O", "2i", 0.3005, 0.9955, 0.0845], ["O", "2i", 0.3709, 0.4081, 0.8613], ["O", "2i", 0.3815, 0.2466, 0.1982], ["O", "2i", 0.4926, 0.7594, 0.2987]], "relaxed_in": "r²SCAN", "starting_structure": "a guess, made by putting other elements into another crystal's structure, and relaxing or resizing it with learned potentials"}, "ground_state": {"method": "r²SCAN", "program": "our DFT code", "energy_above_hull_meV_per_atom": 0, "magnetic_order": "none"}, "run_times": {"this_property": ["Our DFT code, r²SCAN single point with Bader charges (38 atoms, 80 k-points): 36 s on 16 vCPUs (AMD EPYC)."]}}